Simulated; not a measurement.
{"series": "Si at the Σ3 (112)[1-10] symmetric tilt boundary of fcc metals", "what_changes": "the host", "about": "These values are gathered from the members' own records, and the series may have further members that aren't given here. A pair of members is compared in the methods that have both. The methods disagree on it if two put it in opposite orders, each by more than any stated margin, and it's otherwise too close to tell if one is within that margin. Signs are counted likewise. A percentage is null where the mean size is within the margin. Agreement between methods doesn't show that they're right.", "quantities": [{"quantity": "segregation energy, in eV: the guest's lowest form at the boundary less its lowest in the bulk, so negative where it's bound", "methods_and_checks": ["r²SCAN relaxations, from a learned potential's search, with the other methods as single points on those structures, scaled to their own lattices. They're at 0 K, with one guest in a small periodic cell. In our tests on 14 cases in metals, twice the area moved the lowest segregation energy by 0.04 eV on average (6% of the mean size, and at most 0.20 eV), and the change in the work of separation by 0.05 eV on average (5% of the mean size, and at most 0.39 eV). Harder searches on other potentials found a form over 0.05 eV lower, in the bulk or at the boundary, in none of 40 random cases, and on the faces in 1 of 40. This sort missed its lab check, of segregation energies in metals. Differences between guests' enthalpies in one metal were off by 0.43 eV, or 139% of their measured size. The median of three of our higher-energy boundaries stood for a polycrystal. Ours is the lowest site's energy at 0 K, while a measurement is made hot, and averages over many sites."], "members": [{"member": "Al", "r²SCAN": -0.22, "PBEsol": -0.18, "RPBE": -0.17}, {"member": "Cu", "r²SCAN": -0.16, "PBEsol": -0.15, "RPBE": -0.16}, {"member": "Rh", "r²SCAN": -0.41, "PBEsol": -0.43, "RPBE": -0.4}, {"member": "Ir", "r²SCAN": -0.5, "PBEsol": -0.51, "RPBE": -0.48}], "agreement": {"margin": 0.05, "all methods": {"on_each_member's_sign": {"agree": 4, "disagree": 0}, "on_each_pair's_order": {"agree": 5, "disagree": 0, "too_close_to_tell": 1}}, "PBEsol against r²SCAN": {"on_each_member's_sign": {"agree": 4, "disagree": 0}, "on_each_pair's_order": {"agree": 5, "disagree": 0, "too_close_to_tell": 1}, "mean_difference": 0.005, "mean_absolute_difference_as_percent_of_the_mean_size": 6.2, "mean_absolute_difference_in_changes_between_members_as_percent_of_their_mean_size": 16.5}, "RPBE against r²SCAN": {"on_each_member's_sign": {"agree": 4, "disagree": 0}, "on_each_pair's_order": {"agree": 5, "disagree": 0, "too_close_to_tell": 1}, "mean_difference": 0.02, "mean_absolute_difference_as_percent_of_the_mean_size": 6.2, "mean_absolute_difference_in_changes_between_members_as_percent_of_their_mean_size": 13.2}}}, {"quantity": "change in the ideal work of separation, in eV for each guest, when the boundary is parted into two free faces, with the guest in its lowest form on or just under either face", "methods_and_checks": ["r²SCAN relaxations, from a learned potential's search, with the other methods as single points on those structures, scaled to their own lattices. They're at 0 K, with one guest in a small periodic cell. In our tests on 14 cases in metals, twice the area moved the lowest segregation energy by 0.04 eV on average (6% of the mean size, and at most 0.20 eV), and the change in the work of separation by 0.05 eV on average (5% of the mean size, and at most 0.39 eV). Harder searches on other potentials found a form over 0.05 eV lower, in the bulk or at the boundary, in none of 40 random cases, and on the faces in 1 of 40. This sort passed its lab check, of the sign of a guest's effect on cohesion in metals. Most of those measurements are loose, and the size of the change is unchecked."], "members": [{"member": "Al", "r²SCAN": -0.23, "PBEsol": -0.04, "RPBE": -0.18}, {"member": "Cu", "r²SCAN": -0.26, "PBEsol": -0.21, "RPBE": -0.1}, {"member": "Rh", "r²SCAN": -0.44, "PBEsol": -0.47, "RPBE": -0.33}, {"member": "Ir", "r²SCAN": -1.32, "PBEsol": -1.28, "RPBE": -1.15}], "agreement": {"margin": 0.05, "all methods": {"on_each_member's_sign": {"agree": 3, "disagree": 0, "too_close_to_tell": 1}, "on_each_pair's_order": {"agree": 5, "disagree": 1}}, "PBEsol against r²SCAN": {"on_each_member's_sign": {"agree": 3, "disagree": 0, "too_close_to_tell": 1}, "on_each_pair's_order": {"agree": 5, "disagree": 0, "too_close_to_tell": 1}, "mean_difference": 0.0625, "mean_absolute_difference_as_percent_of_the_mean_size": 13.8, "mean_absolute_difference_in_changes_between_members_as_percent_of_their_mean_size": 19.4}, "RPBE against r²SCAN": {"on_each_member's_sign": {"agree": 4, "disagree": 0}, "on_each_pair's_order": {"agree": 5, "disagree": 0, "too_close_to_tell": 1}, "mean_difference": 0.123, "mean_absolute_difference_as_percent_of_the_mean_size": 21.8, "mean_absolute_difference_in_changes_between_members_as_percent_of_their_mean_size": 11.9}}}]}